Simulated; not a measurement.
{"property": "wetting of a surface by a metal: the energies of its first pseudomorphic layers", "metal": "Au", "substrate": "Zr(0001)", "series": ["Whole layers on Zr(0001), by the metal", "Whole layers of Au, by the substrate"], "slab": "The slab was cut from the bulk crystal, and its lowest 2 atoms are held. Its cell has 8 atoms.", "method": "Plane-wave PAW DFT, with a dipole correction, a 15×15 k-mesh and 0.15 eV of Gaussian smearing, from which the energies are extrapolated to none. r²SCAN+rVV10 (cutoff 450 eV) chose the structures. PBEsol (420 eV), rev-vdW-DF2 (420 eV) and RPBE (420 eV) relaxed those again wherever they give a value, with no wider search. Each of these has its own lattice constant, with r²SCAN+rVV10's c/a. In the DFT code each final energy had a search for lower electronic states with collinear spins, which doesn't try every magnetic order. There is no spin–orbit, zero-point or thermal term, and no vibrations were calculated. The free atom is in each method's lowest state, which needn't be the real atom's.", "search": "Each layer has one atom in the face's smallest cell. It was relaxed from each deep hollow of the best stack so far. Each method then relaxed the best again from a shifted start with no symmetry, while the other places may be saddles. The buried layer began as the first, with its atom and the substrate's top one swapped. The face's smallest cell allows nothing with a longer period, such as a slightly denser or looser layer, a dislocation, a ripple, or an alloy or antiferromagnetic order within a layer, any of which could lie lower. The clean face is unreconstructed too, which favours wetting where the real one reconstructs.", "definitions": "A layer's energy is the best stack's with it less the best without it, for each atom, over the unstrained bulk metal. If the first is negative, a whole layer is lower than large islands on this bare surface, so the metal wets it in equilibrium. If it's positive, this pseudomorphic layer alone doesn't wet.", "known_errors": "This method missed our own mark against measurements. In r²SCAN+rVV10 the first layer's sign gave the observed growth in 29 of 35 pairs, and wrongly said 'wets' in 1 and 'does not wet' in 5, while guessing that metals alone are wetted gets 29. Most of the latter misses are cobalt's. Real growth needn't be in equilibrium, and no nitride or carbide was among those pairs. On twelve of their own faces, metals' layers, which should be zero, were within 0.04 eV of it (about 1% of their cohesive energies). The smallest cell can hold a layer that isn't stable. Growing a stack layer by layer can miss a lower one. ", "doubts": ["Some of these results are doubtful; see the notes after them."], "layers'_energies_over_the_bulk_metal_eV": {"layer 1": {"r²SCAN+rVV10": -0.88, "PBEsol": -0.83, "rev-vdW-DF2": -0.92, "RPBE": -1.04}, "layer 2": {"r²SCAN+rVV10": 0.21, "PBEsol": 0.18, "rev-vdW-DF2": 0.14, "RPBE": 0.12}, "layer 3": {"r²SCAN+rVV10": 0.26, "PBEsol": 0.24, "rev-vdW-DF2": 0.21, "RPBE": 0.2}}, "agreement_on_the_sign": {"layer 1": "all 4 methods agree", "layer 2": "all 4 methods agree", "layer 3": "all 4 methods agree"}, "first_layer's_change_of_the_surface_energy_J_per_m2": {"r²SCAN+rVV10": -1.55, "PBEsol": -1.51, "rev-vdW-DF2": -1.65, "RPBE": -1.8}, "first_layer's_binding_against_free_atoms_eV": {"r²SCAN+rVV10": 4.69, "PBEsol": 4.56, "rev-vdW-DF2": 4.29, "RPBE": 3.49}, "first_layer_buried_under_the_substrate's_top_layer_over_lying_on_it_eV": {"r²SCAN+rVV10": 0.43, "PBEsol": 0.39, "rev-vdW-DF2": 0.43, "RPBE": 0.58}, "free_atom's_unpaired_electrons": {"r²SCAN+rVV10": 1.0, "PBEsol": 1.0, "rev-vdW-DF2": 1.0, "RPBE": 1.0}, "bulk_metal_cohesive_energy_eV": {"r²SCAN+rVV10": 3.82, "PBEsol": 3.73, "rev-vdW-DF2": 3.37, "RPBE": 2.46}, "in_r²SCAN+rVV10": {"surface_cell_ang": [[3.234, 0.0], [1.617, 2.8]], "bulk_metal": "fcc, with a = 4.101 Å", "principal_strains_of_the_layers_percent": {"against its own fcc (111)": [11.5, 11.5]}, "clean_slab": {"work_function_eV": 4.08}, "with 1 layer": {"neighbours_beneath_from_the_first_layer_up": ["3 Zr at 2.83 Å"], "top_layer's_other_places_over_this_one_eV": {"3 Zr at 2.83 Å, and straight above Zr at a depth of 4.65 Å": 0.0}, "Hirshfeld_moments_from_the_first_layer_up_muB": [0.0], "top_layer's_d_band_centre_within_-10_to_8_eV_of_the_Fermi_level_eV": -4.47, "work_function_eV": 3.7, "atoms_ang": ["Zr 0.000 0.000 2.000", "Zr 3.234 1.867 4.569", "Zr 0.001 0.002 7.167", "Zr 3.235 1.870 9.743", "Zr 0.002 0.003 12.296", "Zr 3.236 1.871 14.876", "Zr 0.003 0.005 17.460", "Zr 3.237 1.872 19.962", "Au 6.471 3.738 22.086"]}, "with 2 layers": {"neighbours_beneath_from_the_first_layer_up": ["3 Zr at 2.84 Å", "3 Au at 2.84 Å, and straight above Zr at a depth of 4.27 Å"], "top_layer's_other_places_over_this_one_eV": {"3 Au at 2.85 Å, and straight above Zr at a depth of 6.79 Å": 0.0}, "Hirshfeld_moments_from_the_first_layer_up_muB": [0.0, 0.0], "top_layer's_d_band_centre_within_-10_to_8_eV_of_the_Fermi_level_eV": -3.31, "work_function_eV": 5.07, "atoms_ang": ["Zr 0.000 0.000 2.000", "Zr 3.234 1.867 4.569", "Zr 0.000 -0.001 7.165", "Zr 3.234 1.866 9.742", "Zr 0.000 -0.002 12.296", "Zr 3.233 1.864 14.861", "Zr -0.001 -0.004 17.462", "Zr 3.233 1.862 19.959", "Au 6.466 3.728 22.096", "Au 8.083 4.662 24.232"]}, "with 3 layers": {"neighbours_beneath_from_the_first_layer_up": ["3 Zr at 2.85 Å", "3 Au at 2.84 Å, and straight above Zr at a depth of 4.30 Å", "3 Au at 2.78 Å, and straight above Zr at a depth of 8.86 Å"], "top_layer's_other_places_over_this_one_eV": {"3 Au at 2.79 Å, and straight above Au at a depth of 4.24 Å": 0.05}, "Hirshfeld_moments_from_the_first_layer_up_muB": [0.0, 0.0, 0.0], "top_layer's_d_band_centre_within_-10_to_8_eV_of_the_Fermi_level_eV": -3.25, "work_function_eV": 5.2, "atoms_ang": ["Zr 0.000 0.000 2.000", "Zr 3.234 1.867 4.569", "Zr 0.002 0.001 7.166", "Zr 3.238 1.870 9.744", "Zr 0.006 0.004 12.299", "Zr 3.240 1.872 14.864", "Zr 0.008 0.008 17.464", "Zr 3.242 1.876 19.968", "Au 6.477 3.745 22.126", "Au 8.094 4.678 24.267", "Au 9.711 5.612 26.324"]}, "with the buried layer": {"top_atoms_ang": ["Zr 3.233 1.867 14.914", "Zr -0.001 0.000 17.418", "Au 3.232 1.867 19.718", "Zr 6.466 3.733 21.931"]}}, "notes_on_the_results": {"doubts": ["The clean slab is magnetic in r²SCAN+rVV10 and RPBE, which may be an artefact, and the energies there include whatever of that magnetism the metal quenches."]}, "run_times": ["r²SCAN+rVV10 relaxation of a bulk metal in the DFT code, 2 runs (1 to 2 atoms): 8 to 15 s each on 8 vCPUs (AMD EPYC).", "r²SCAN+rVV10 relaxation of a clean slab (8 atoms): 281 s on 16 vCPUs (AMD EPYC).", "r²SCAN+rVV10 relaxation of whole layers, with the search for lower states, in the DFT code, 8 runs (9 to 11 atoms): 551 to 1,000 s each on 8 vCPUs (AMD EPYC).", "r²SCAN+rVV10 relaxation of whole layers from a shifted start, with no symmetry, in the DFT code, 4 runs (9 to 11 atoms): 168 to 505 s each on 8 vCPUs (AMD EPYC).", "PBEsol relaxation of a bulk metal in the DFT code, 2 runs (1 to 2 atoms): 7 to 10 s each on 8 vCPUs (AMD EPYC).", "PBEsol relaxation of a clean slab (8 atoms): 15 s on 16 vCPUs (AMD EPYC).", "PBEsol relaxation of whole layers, with the search for lower states, in the DFT code, 4 runs (9 to 11 atoms): 232 to 272 s each on 8 vCPUs (AMD EPYC).", "PBEsol relaxation of whole layers from a shifted start, with no symmetry, in the DFT code, 4 runs (9 to 11 atoms): 57 to 235 s each on 8 vCPUs (AMD EPYC).", "rev-vdW-DF2 relaxation of a bulk metal in the DFT code, 2 runs (1 to 2 atoms): 7 to 14 s each on 8 vCPUs (AMD EPYC).", "rev-vdW-DF2 relaxation of a clean slab (8 atoms): 19 s on 16 vCPUs (AMD EPYC).", "rev-vdW-DF2 relaxation of whole layers, with the search for lower states, in the DFT code, 4 runs (9 to 11 atoms): 166 to 392 s each on 8 vCPUs (AMD EPYC).", "rev-vdW-DF2 relaxation of whole layers from a shifted start, with no symmetry, in the DFT code, 4 runs (9 to 11 atoms): 85 to 265 s each on 8 vCPUs (AMD EPYC).", "RPBE relaxation of a bulk metal in the DFT code, 2 runs (1 to 2 atoms): 7 to 9 s each on 8 vCPUs (AMD EPYC).", "RPBE relaxation of a clean slab (8 atoms): 21 s on 16 vCPUs (AMD EPYC).", "RPBE relaxation of whole layers, with the search for lower states, in the DFT code, 4 runs (9 to 11 atoms): 267 to 530 s each on 8 vCPUs (AMD EPYC).", "RPBE relaxation of whole layers from a shifted start, with no symmetry, in the DFT code, 4 runs (9 to 11 atoms): 155 to 306 s each on 8 vCPUs (AMD EPYC, Intel Xeon).", "r²SCAN+rVV10 single point of a clean slab, with the search for lower states, in the DFT code (8 atoms): 159 s on 16 vCPUs (AMD EPYC).", "r²SCAN+rVV10 states of a free atom in the DFT code (1 atoms): 21 s on 8 vCPUs (AMD EPYC).", "PBEsol single point of a clean slab, with the search for lower states, in the DFT code (8 atoms): 40 s on 16 vCPUs (AMD EPYC).", "PBEsol states of a free atom in the DFT code (1 atoms): 10 s on 8 vCPUs (AMD EPYC).", "rev-vdW-DF2 single point of a clean slab, with the search for lower states, in the DFT code (8 atoms): 49 s on 16 vCPUs (AMD EPYC).", "rev-vdW-DF2 states of a free atom in the DFT code (1 atoms): 17 s on 8 vCPUs (AMD EPYC).", "RPBE single point of a clean slab, with the search for lower states, in the DFT code (8 atoms): 95 s on 16 vCPUs (AMD EPYC).", "RPBE states of a free atom in the DFT code (1 atoms): 9 s on 8 vCPUs (AMD EPYC)."]}